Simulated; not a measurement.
{"material": "P-3m1 SnS₂(0001) on P-6m2 GaSe(0001)", "family": "junctions of semiconductors and insulators", "design": {"substrate": "GaSe", "film": "SnS2", "fit": 1}, "method": "One abrupt interface between two stoichiometric slabs in vacuum, at 0 K, with the film strained to the substrate. Indices are on the axes of each space group's standard setting. Each crystal was relaxed beforehand in r²SCAN+rVV10 in VASP. The learned potential PET-MAD ranked its faces and endings, and with D3 chose the arrangement, and but for magnetic metals and some other magnets set the film's thinning and inner displacements and each slab's far face, which DFT holds as they are. r²SCAN+rVV10 in our DFT code (PAW, 480 eV, dipole correction) relaxed up to 6 Å on each side of the interface, and the same atoms of each slab alone, for up to three pairs of endings. The values are those of the pair with the highest work of separation less the cost of its two cuts, which is the potential's less what the bare slabs gain in DFT. Band edges are those of the unstrained bulk crystals in HSE06, plus any spin–orbit shift from r²SCAN in VASP, lined up by the atoms' potentials in each slab's middle, and followed to the interface along any field there.", "check_against_measurements": {"summary": "The valence offsets were compared with published measurements on 103 pairs, whatever face was measured, and the conduction offsets on 40, many of them derived from measured gaps. They were 0.91 and 0.93 eV off (root mean square). Half of the valence offsets were within 0.38 eV, but 19 missed by over 1 eV, and the worst by 3.9 eV. Sorted afterwards, those with a face that is said to be made neutral by a partly filled plane, or with a warning of a field, did no better than predicting no change, and those with a gap of over 6 eV were about 1.2 eV off. The work and the dipole are unchecked. About a fifth of the library was added after this comparison: most of its magnets, ordered alloys and semimetals, every crystal of over 24 atoms, and those with Pr, Nd or a noble gas.", "properties": {"valence offset": {"bar": "missed, with a mean error in a change of 0.92 eV, against a bar of 0.35 and 1.76 for predicting no change", "least_change_taken_as_resolved": "0.95 eV"}, "conduction offset": {"bar": "missed, with a mean error in a change of 0.70 eV, against a bar of 0.35 and 1.42 for predicting no change", "least_change_taken_as_resolved": "0.95 eV"}}}, "warnings": ["Nothing tests how far the two crystals would react in time, or whether this interface could be grown. Other faces, endings or oxygen contents can give very different values."], "caution": "Some of these results are doubtful; see the notes after them.", "substrate": {"formula": "GaSe", "space_group": "P-6m2", "lattice_lengths_A": [3.76, 3.76, 16.028], "face": "(0001)", "cells_in_the_ending": 1, "outer_planes_before_relaxing": "Se, Ga at 1.2 Å", "on_the_relaxed_bare_face": "each element's outermost atom lies at a depth of 0.0 Å for Se and 1.2 Å for Ga", "hse06_gap_eV": 1.78, "r2scan_rvv10_gap_without_spin_orbit_coupling_eV": 1.39, "spin_orbit_coupling_included": true, "bare_ionisation_energy_eV": 5.44, "bare_electron_affinity_eV": 3.66}, "film": {"formula": "SnS2", "space_group": "P-3m1", "lattice_lengths_A": [3.664, 3.664, 5.928], "face": "(0001)", "cells_in_the_ending": 1, "outer_planes_before_relaxing": "S, Sn at 1.5 Å, S at 2.9 Å", "on_the_relaxed_bare_face": "each element's outermost atom lies at a depth of 0.0 Å for S and 1.4 Å for Sn", "note": "The lattice lengths are the unstrained crystal's, and the bare levels the strained film's.", "hse06_gap_eV": 2.28, "r2scan_rvv10_gap_without_spin_orbit_coupling_eV": 1.69, "spin_orbit_coupling_included": true, "bare_ionisation_energy_eV": 7.37, "bare_electron_affinity_eV": 5.09}, "fit": "1 cell of SnS₂(0001) on 1 of GaSe(0001), with [2-1-10] along [11-20], in 12.2 Å² and 28 atoms; the film is strained by +2.6% and +2.6% in the plane and −2.3% along its normal", "values": {"valence_offset_eV": -1.71, "conduction_offset_eV": -1.21, "work_of_separation_J_per_m2": 0.27, "shortest_distance_across_A": 3.7, "interface_dipole_eV": 0.21, "alignment": "staggered (type II), with the lower conduction edge in SnS₂ and the higher valence edge in GaSe"}, "standard_errors": {"interface_dipole_eV": 0.01, "shortest_distance_across_A": 0.02}, "definitions": {"valence_offset_eV": "The film's valence edge less the substrate's.", "conduction_offset_eV": "The film's conduction edge less the substrate's.", "work_of_separation_J_per_m2": "The energy to part the interface into two relaxed slabs, with the film still strained.", "shortest_distance_across_A": "The shortest distance between an atom of the substrate and one of the film.", "interface_dipole_eV": "How far joining raises the film's levels against the substrate's, from where a common vacuum level puts them.", "standard_errors": "Rough allowances for tied endings, a field in a slab, charge in r²SCAN's bands or a semimetal's gap on the k-mesh. They aren't statistical, and leave out the method's own error."}, "search": ["the learned potential PET-MAD, with D3's dispersion, relaxed 32 placings of 2 pairs of endings, and has a work of separation of 0.34 J/m² for this one", "GaSe ends, before relaxing and in one cell of its face, in Se, Ga at 1.2 Å", "SnS₂ ends, before relaxing and in one cell of its face, in S, Sn at 1.5 Å, S at 2.9 Å"], "other_endings": ["in the same DFT with GaSe ending in another arrangement of the same planes, which ranks 0.00 J/m² behind: valence offset −1.72 eV, conduction offset −1.22 eV, dipole +0.23 eV and work of separation 0.26 J/m², with a bare ionisation energy of 5.41 eV for GaSe and S–Se nearest across (its joined cell's furthest atom, of S, moved 2.18 Å; less sure, for a rearranged joined cell and a rearranged bare slab)", "another pair of endings ties with the first, in this ranking or in the potential's alone, so its values could have come first"], "bonding": "shortest distance across 3.70 Å (S–Se, the film's atom first); contacts within 1.17 times their covalent radii and 0.7 Å of both atoms' shortest: none", "structure": {"cell_A": [[3.76, 0.0, 0.0], [-1.88, 3.256, 0.0], [0.0, 0.0, 67.2]], "symbols": "Se Ga Ga Se Se Ga Ga Se Se Ga Ga Se Se Ga Ga Se S Sn S S Sn S S Sn S S Sn S", "substrate_atoms": 16, "positions_from_the_learned_potential_A": [[1.88, 1.09, 7.56], [3.76, 0.0, 8.72], [-1.88, 3.26, 11.16], [1.88, 1.09, 12.33], [0.0, 0.0, 15.59], [0.0, 2.17, 16.75], [0.0, 2.17, 19.18], [0.0, 0.0, 20.34], [1.88, 1.09, 23.6], [0.0, 0.0, 24.76], [0.0, 0.0, 27.2], [1.88, 1.09, 28.35], [0.0, 0.0, 31.62], [-0.0, 2.17, 32.78], [0.0, 2.16, 35.22], [1.88, 3.25, 36.37], [1.85, 1.09, 59.64], [3.73, 0.0, 58.21], [-0.03, 2.17, 56.78], [1.85, 1.08, 53.83], [1.85, 3.26, 52.4], [-0.03, 2.17, 50.97], [1.85, 1.08, 48.04], [1.85, 3.26, 46.61], [-0.03, 2.17, 45.18], [1.87, 3.25, 42.2], [-0.01, 2.16, 40.78], [1.86, 1.08, 39.34]], "relaxed_positions_A": [[1.88, 1.09, 7.56], [3.76, 0.0, 8.72], [-1.88, 3.26, 11.16], [1.88, 1.09, 12.33], [0.0, 0.0, 15.59], [0.0, 2.17, 16.75], [0.0, 2.17, 19.18], [0.0, 0.0, 20.34], [1.88, 1.09, 23.6], [0.0, 0.0, 24.76], [0.0, 0.0, 27.2], [1.88, 1.09, 28.35], [0.0, 0.0, 31.62], [-0.0, 2.17, 32.77], [-0.0, 2.17, 35.2], [1.88, 3.25, 36.35], [1.86, 1.09, 59.68], [3.74, -0.0, 58.25], [-0.02, 2.17, 56.82], [1.86, 1.08, 53.88], [1.86, 3.25, 52.45], [-0.02, 2.17, 51.02], [1.86, 1.08, 48.08], [1.86, 3.25, 46.65], [-0.02, 2.17, 45.22], [1.86, 3.25, 42.22], [-0.02, 2.16, 40.79], [1.86, 1.08, 39.36]], "largest_force_eV_per_A": 0.017}, "notes_on_the_results": {"warnings": ["The joined cell has rearranged, moving an atom of Sn in SnS₂ by 2.2 Å, and another search could end elsewhere.", "Alone, the slab of SnS₂ has rearranged, moving an atom of S by 2.2 Å, much as in the joined cell. Its bare levels are that slab's, and the work is measured against it."]}, "run_times": ["structure search with the learned potential PET-MAD and D3 (28 atoms): 68 s on 16 vCPUs (AMD EPYC).", "r²SCAN+rVV10 potentials and edges of a bulk crystal in our DFT code, 2 runs (3 to 8 atoms): 4 to 5 s each on 16 vCPUs (AMD EPYC).", "HSE06 band edges of a bulk crystal in our DFT code, 2 runs (3 to 8 atoms): 7 to 9 s each on 16 vCPUs (AMD EPYC, Intel Xeon).", "r²SCAN+rVV10 relaxation of a slab in our DFT code, 5 runs (12 to 28 atoms): 13 to 48 s each on 16 vCPUs (AMD EPYC).", "r²SCAN+rVV10 single point of a slab in our DFT code, 5 runs (12 to 28 atoms): 7 to 57 s each on 16 vCPUs (AMD EPYC, Intel Xeon)."]}